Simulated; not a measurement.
{"material": "F-43m CdTe(110) on P2₁2₁2₁ GeF₂(011)", "family": "junctions of semiconductors and insulators", "design": {"substrate": "GeF2", "film": "CdTe", "fit": 1}, "method": "One abrupt interface between two stoichiometric slabs in vacuum, at 0 K, with the film strained to the substrate. Indices are on the axes of each space group's standard setting. Each crystal was relaxed beforehand in r²SCAN+rVV10 in VASP. The learned potential PET-MAD ranked its faces and endings, and with D3 chose the arrangement, and but for magnetic metals and some other magnets set the film's thinning and inner displacements and each slab's far face, which DFT holds as they are. r²SCAN+rVV10 in our DFT code (PAW, 480 eV, dipole correction) relaxed up to 6 Å on each side of the interface, and the same atoms of each slab alone, for up to three pairs of endings. The values are those of the pair with the highest work of separation less the cost of its two cuts, which is the potential's less what the bare slabs gain in DFT. Band edges are those of the unstrained bulk crystals in HSE06, plus any spin–orbit shift from r²SCAN in VASP, lined up by the atoms' potentials in each slab's middle, and followed to the interface along any field there.", "check_against_measurements": {"summary": "The valence offsets were compared with published measurements on 103 pairs, whatever face was measured, and the conduction offsets on 40, many of them derived from measured gaps. They were 0.91 and 0.93 eV off (root mean square). Half of the valence offsets were within 0.38 eV, but 19 missed by over 1 eV, and the worst by 3.9 eV. Sorted afterwards, those with a face that is said to be made neutral by a partly filled plane, or with a warning of a field, did no better than predicting no change, and those with a gap of over 6 eV were about 1.2 eV off. The work and the dipole are unchecked. About a fifth of the library was added after this comparison: most of its magnets, ordered alloys and semimetals, every crystal of over 24 atoms, and those with Pr, Nd or a noble gas.", "properties": {"valence offset": {"bar": "missed, with a mean error in a change of 0.92 eV, against a bar of 0.35 and 1.76 for predicting no change", "least_change_taken_as_resolved": "0.95 eV"}, "conduction offset": {"bar": "missed, with a mean error in a change of 0.70 eV, against a bar of 0.35 and 1.42 for predicting no change", "least_change_taken_as_resolved": "0.95 eV"}}}, "known_limit": "Our DFT code often warns that a k-mesh, which is shifted off Γ, lacks the crystal's symmetry. For 107 bulk crystals with that warning, the HSE06 gaps were within 0.1 eV of VASP's. Its effect on the slabs is untested.", "warnings": ["Nothing tests how far the two crystals would react in time, or whether this interface could be grown. Other faces, endings or oxygen contents can give very different values."], "caution": "Some of these results are doubtful; see the notes after them.", "substrate": {"formula": "GeF2", "space_group": "P2_12_12_1", "lattice_lengths_A": [4.41, 5.09, 7.952], "face": "(011)", "cells_in_the_ending": 1, "outer_planes_before_relaxing": "GeF, F at 0.4 Å, F₂ at 0.9 Å, Ge at 1.1 Å", "on_the_relaxed_bare_face": "each element's outermost atom lies at a depth of 0.0 Å for Ge and 0.1 Å for F", "hse06_gap_eV": 5.14, "r2scan_rvv10_gap_without_spin_orbit_coupling_eV": 4.42, "spin_orbit_coupling_included": true, "bare_ionisation_energy_eV": 7.37, "bare_electron_affinity_eV": 2.23}, "film": {"formula": "CdTe", "space_group": "F-43m", "lattice_lengths_A": [6.527, 6.527, 6.527], "face": "(110)", "cells_in_the_ending": 1, "outer_planes_before_relaxing": "CdTe, CdTe at 2.3 Å", "on_the_relaxed_bare_face": "each element's outermost atom lies at a depth of 0.0 Å for Te and 0.9 Å for Cd", "note": "The lattice lengths are the unstrained crystal's, and the bare levels the strained film's.", "hse06_gap_eV": 1.29, "r2scan_rvv10_gap_without_spin_orbit_coupling_eV": 1.17, "spin_orbit_coupling_included": true, "bare_ionisation_energy_eV": 5.36, "bare_electron_affinity_eV": 4.07}, "fit": "3 cells of CdTe(110) on 2 of GeF₂(011), with [1-10] along [100], in 83.3 Å² and 180 atoms; the film is strained by −3.6% and −4.4% in the plane and +4.2% along its normal", "values": {"valence_offset_eV": 2.16, "conduction_offset_eV": -1.69, "work_of_separation_J_per_m2": 0.19, "shortest_distance_across_A": 2.46, "interface_dipole_eV": 0.15, "alignment": "straddling (type I), with the lower conduction edge in CdTe and the higher valence edge in CdTe"}, "standard_errors": {}, "definitions": {"valence_offset_eV": "The film's valence edge less the substrate's.", "conduction_offset_eV": "The film's conduction edge less the substrate's.", "work_of_separation_J_per_m2": "The energy to part the interface into two relaxed slabs, with the film still strained.", "shortest_distance_across_A": "The shortest distance between an atom of the substrate and one of the film.", "interface_dipole_eV": "How far joining raises the film's levels against the substrate's, from where a common vacuum level puts them."}, "search": ["the learned potential PET-MAD, with D3's dispersion, relaxed 32 placings, and has a work of separation of 0.20 J/m² for this one", "GeF₂ ends, before relaxing and in one cell of its face, in GeF, F at 0.4 Å, F₂ at 0.9 Å, Ge at 1.1 Å", "CdTe ends, before relaxing and in one cell of its face, in CdTe, CdTe at 2.3 Å"], "other_endings": [], "bonding": "shortest distance across 2.46 Å (Cd–F, the film's atom first); contacts within 1.17 times their covalent radii and 0.7 Å of both atoms' shortest: none", "structure": {"cell_A": [[4.41, 0.0, 0.0], [0.0, 18.883, 0.0], [0.0, 0.0, 60.48]], "symbols": "Ge F F F F Ge Ge F F F F Ge Ge F F F F Ge Ge F F F F Ge Ge F F F F Ge Ge F F F F Ge Ge F F F F Ge Ge F F F F Ge Ge F F F F Ge Ge F F F F Ge Ge F F F F Ge Ge F F F F Ge Ge F F F F Ge Ge F F F F Ge Ge F F F F Ge Ge F F F F Ge Ge F F F F Ge Ge F F F F Ge Ge F F F F Ge Ge F F F F Ge Cd Te Cd Te Cd Te Cd Te Cd Te Cd Te Cd Te Cd Te Cd Te Cd Te Cd Te Cd Te Cd Te Cd Te Cd Te Cd Te Cd Te Cd Te Cd Te Cd Te Cd Te Cd Te Cd Te Cd Te Cd Te Cd Te Cd Te Cd Te Cd Te Cd Te", "substrate_atoms": 120, "positions_from_the_learned_potential_A": [[1.31, 5.54, 7.89], [0.35, 3.98, 7.92], [1.91, 8.5, 8.1], [0.21, 1.14, 8.42], [4.38, 6.39, 8.81], [3.22, 2.32, 8.78], [1.01, 8.97, 9.54], [2.07, 5.08, 9.7], [2.42, 0.84, 9.96], [4.08, 2.85, 10.38], [2.61, 7.48, 10.67], [3.39, 5.87, 10.92], [1.1, 2.68, 12.03], [0.31, 1.01, 12.3], [1.89, 5.62, 12.46], [0.18, 7.77, 12.82], [4.23, 3.47, 13.09], [3.28, 9.05, 13.13], [1.08, 6.04, 14.13], [2.03, 2.18, 14.17], [2.38, 7.33, 14.44], [4.1, 0.06, 14.78], [2.52, 4.69, 14.91], [3.33, 3.0, 15.2], [1.13, 9.35, 16.34], [0.31, 7.66, 16.63], [1.89, 2.85, 16.76], [0.18, 5.02, 17.1], [4.23, 0.73, 17.38], [3.28, 6.31, 17.41], [1.08, 3.3, 18.41], [2.03, 8.88, 18.45], [2.38, 4.58, 18.72], [4.1, 6.75, 19.07], [2.52, 1.95, 19.2], [3.33, 0.26, 19.49], [1.13, 6.6, 20.62], [0.31, 4.91, 20.91], [1.89, 0.11, 21.05], [0.18, 2.28, 21.39], [4.23, 7.42, 21.66], [3.28, 3.56, 21.7], [1.08, 0.55, 22.7], [2.03, 6.13, 22.74], [2.38, 1.82, 23.01], [4.14, 3.97, 23.4], [2.51, 8.6, 23.58], [3.29, 6.94, 23.82], [1.17, 3.66, 24.85], [0.48, 2.01, 25.03], [1.83, 6.71, 25.42], [0.4, 9.01, 26.39], [4.28, 4.28, 26.2], [3.3, 0.55, 26.27], [1.17, 6.98, 27.17], [2.14, 3.03, 27.13], [2.65, 8.13, 27.47], [4.18, 1.27, 27.66], [2.55, 5.49, 27.7], [3.49, 3.88, 27.97], [1.31, 14.98, 7.89], [0.35, 13.42, 7.92], [1.91, 17.94, 8.1], [0.21, 10.58, 8.42], [4.38, 15.83, 8.81], [3.22, 11.76, 8.78], [1.01, 18.41, 9.54], [2.07, 14.52, 9.7], [2.42, 10.28, 9.96], [4.08, 12.29, 10.38], [2.61, 16.92, 10.67], [3.39, 15.31, 10.92], [1.1, 12.12, 12.03], [0.31, 10.45, 12.3], [1.89, 15.06, 12.46], [0.18, 17.21, 12.82], [4.23, 12.91, 13.09], [3.28, 18.5, 13.13], [1.08, 15.48, 14.13], [2.03, 11.62, 14.17], [2.38, 16.77, 14.44], [4.1, 9.5, 14.78], [2.52, 14.13, 14.91], [3.33, 12.44, 15.2], [1.13, 18.79, 16.34], [0.31, 17.1, 16.63], [1.89, 12.29, 16.76], [0.18, 14.46, 17.1], [4.23, 10.17, 17.38], [3.28, 15.75, 17.41], [1.08, 12.74, 18.41], [2.03, 18.32, 18.45], [2.38, 14.03, 18.72], [4.1, 16.19, 19.07], [2.52, 11.39, 19.2], [3.33, 9.7, 19.49], [1.13, 16.04, 20.62], [0.31, 14.35, 20.91], [1.89, 9.55, 21.05], [0.18, 11.72, 21.39], [4.23, 16.87, 21.66], [3.28, 13.01, 21.7], [1.08, 9.99, 22.7], [2.03, 15.58, 22.74], [2.37, 11.24, 23.04], [4.05, 13.44, 23.34], [2.51, 18.02, 23.52], [3.36, 16.36, 23.75], [1.17, 13.21, 24.92], [0.41, 11.62, 25.28], [2.02, 16.2, 25.59], [0.35, 18.16, 26.03], [4.17, 14.07, 26.01], [3.39, 9.98, 27.06], [1.23, 16.7, 27.2], [1.93, 13.05, 27.01], [2.6, 17.96, 27.53], [4.07, 9.91, 28.79], [3.04, 15.19, 28.1], [3.54, 13.46, 27.83], [1.62, 18.04, 51.73], [3.82, 16.65, 52.59], [3.82, 2.89, 50.05], [1.61, 1.17, 49.87], [1.61, 18.52, 47.54], [3.82, 16.82, 47.54], [3.82, 15.37, 45.14], [1.62, 1.09, 45.14], [1.61, 18.52, 42.74], [3.82, 16.82, 42.74], [3.82, 2.78, 40.33], [1.62, 1.09, 40.33], [1.61, 18.52, 37.93], [3.82, 16.82, 37.93], [3.82, 2.78, 35.53], [1.62, 1.09, 35.52], [1.67, 18.69, 32.98], [3.86, 16.97, 33.24], [3.88, 2.36, 31.26], [1.67, 0.95, 30.45], [1.62, 11.75, 51.73], [3.82, 10.35, 52.59], [3.82, 15.48, 50.05], [1.61, 13.76, 49.87], [1.61, 12.22, 47.54], [3.82, 10.53, 47.54], [3.82, 9.07, 45.14], [1.62, 13.68, 45.14], [1.61, 12.22, 42.74], [3.82, 10.53, 42.74], [3.82, 15.37, 40.33], [1.62, 13.68, 40.33], [1.61, 12.22, 37.93], [3.82, 10.53, 37.93], [3.82, 15.37, 35.53], [1.62, 13.68, 35.52], [1.59, 12.2, 33.11], [3.79, 10.5, 33.11], [3.75, 14.96, 31.4], [1.56, 13.52, 30.64], [1.62, 5.45, 51.73], [3.82, 4.06, 52.59], [3.82, 9.19, 50.05], [1.61, 7.46, 49.87], [1.61, 5.93, 47.54], [3.82, 4.23, 47.54], [3.82, 2.78, 45.14], [1.62, 7.38, 45.14], [1.61, 5.93, 42.74], [3.82, 4.23, 42.74], [3.82, 9.07, 40.33], [1.62, 7.38, 40.33], [1.61, 5.93, 37.93], [3.82, 4.23, 37.93], [3.82, 9.07, 35.53], [1.62, 7.38, 35.52], [1.59, 6.03, 33.05], [3.8, 4.3, 33.2], [3.8, 8.79, 30.89], [1.59, 7.18, 30.54]], "relaxed_positions_A": [[1.31, 5.54, 7.89], [0.35, 3.98, 7.92], [1.91, 8.5, 8.1], [0.21, 1.14, 8.42], [4.38, 6.39, 8.81], [3.22, 2.32, 8.78], [1.01, 8.97, 9.54], [2.07, 5.08, 9.7], [2.42, 0.84, 9.96], [4.08, 2.85, 10.38], [2.61, 7.48, 10.67], [3.39, 5.87, 10.92], [1.1, 2.68, 12.03], [0.31, 1.01, 12.3], [1.89, 5.62, 12.46], [0.18, 7.77, 12.82], [4.23, 3.47, 13.09], [3.28, 9.05, 13.13], [1.08, 6.04, 14.13], [2.03, 2.18, 14.17], [2.38, 7.33, 14.44], [4.1, 0.06, 14.78], [2.52, 4.69, 14.91], [3.33, 3.0, 15.2], [1.13, 9.35, 16.34], [0.31, 7.66, 16.63], [1.89, 2.85, 16.76], [0.18, 5.02, 17.1], [4.23, 0.73, 17.38], [3.28, 6.31, 17.41], [1.08, 3.3, 18.41], [2.03, 8.88, 18.45], [2.38, 4.58, 18.72], [4.1, 6.75, 19.07], [2.52, 1.95, 19.2], [3.33, 0.26, 19.49], [1.13, 6.6, 20.62], [0.31, 4.91, 20.91], [1.89, 0.11, 21.05], [0.18, 2.28, 21.39], [4.23, 7.42, 21.66], [3.28, 3.56, 21.7], [1.08, 0.55, 22.7], [2.03, 6.13, 22.74], [2.38, 1.84, 22.98], [4.11, 4.0, 23.37], [2.51, 8.63, 23.55], [3.28, 6.96, 23.8], [1.18, 3.69, 24.83], [0.49, 2.03, 24.96], [1.78, 6.76, 25.33], [0.35, 9.01, 26.19], [4.24, 4.33, 26.09], [3.34, 0.64, 26.11], [1.11, 7.05, 27.06], [2.11, 3.1, 26.97], [2.59, 8.2, 27.36], [4.13, 1.38, 27.53], [2.53, 5.54, 27.56], [3.45, 3.93, 27.87], [1.31, 14.98, 7.89], [0.35, 13.42, 7.92], [1.91, 17.94, 8.1], [0.21, 10.58, 8.42], [4.38, 15.83, 8.81], [3.22, 11.76, 8.78], [1.01, 18.41, 9.54], [2.07, 14.52, 9.7], [2.42, 10.28, 9.96], [4.08, 12.29, 10.38], [2.61, 16.92, 10.67], [3.39, 15.31, 10.92], [1.1, 12.12, 12.03], [0.31, 10.45, 12.3], [1.89, 15.06, 12.46], [0.18, 17.21, 12.82], [4.23, 12.91, 13.09], [3.28, 18.5, 13.13], [1.08, 15.48, 14.13], [2.03, 11.62, 14.17], [2.38, 16.77, 14.44], [4.1, 9.5, 14.78], [2.52, 14.13, 14.91], [3.33, 12.44, 15.2], [1.13, 18.79, 16.34], [0.31, 17.1, 16.63], [1.89, 12.29, 16.76], [0.18, 14.46, 17.1], [4.23, 10.17, 17.38], [3.28, 15.75, 17.41], [1.08, 12.74, 18.41], [2.03, 18.32, 18.45], [2.38, 14.03, 18.72], [4.1, 16.19, 19.07], [2.52, 11.39, 19.2], [3.33, 9.7, 19.49], [1.13, 16.04, 20.62], [0.31, 14.35, 20.91], [1.89, 9.55, 21.05], [0.18, 11.72, 21.39], [4.23, 16.87, 21.66], [3.28, 13.01, 21.7], [1.08, 9.99, 22.7], [2.03, 15.58, 22.74], [2.36, 11.26, 23.01], [4.05, 13.45, 23.33], [2.52, 18.05, 23.48], [3.36, 16.38, 23.73], [1.19, 13.25, 24.86], [0.41, 11.68, 25.25], [2.02, 16.24, 25.5], [0.41, 18.28, 25.94], [4.19, 14.15, 25.92], [3.4, 10.02, 26.94], [1.26, 16.8, 27.1], [1.94, 13.14, 26.92], [2.66, 18.02, 27.39], [4.16, 9.91, 28.61], [3.03, 15.32, 27.93], [3.56, 13.58, 27.73], [1.62, 18.06, 51.63], [3.83, 16.66, 52.49], [3.82, 2.91, 49.95], [1.62, 1.18, 49.77], [1.62, 18.53, 47.44], [3.83, 16.84, 47.44], [3.83, 15.39, 45.04], [1.62, 1.1, 45.04], [1.62, 18.53, 42.64], [3.83, 16.84, 42.63], [3.83, 2.8, 40.23], [1.62, 1.1, 40.23], [1.62, 18.53, 37.83], [3.83, 16.84, 37.83], [3.83, 2.8, 35.42], [1.62, 1.1, 35.42], [1.67, 18.71, 32.88], [3.87, 16.98, 33.13], [3.88, 2.36, 31.16], [1.67, 0.96, 30.33], [1.62, 11.76, 51.63], [3.83, 10.37, 52.49], [3.82, 15.5, 49.95], [1.62, 13.77, 49.77], [1.62, 12.24, 47.44], [3.83, 10.54, 47.44], [3.83, 9.09, 45.04], [1.62, 13.69, 45.04], [1.62, 12.24, 42.64], [3.83, 10.54, 42.63], [3.83, 15.39, 40.23], [1.62, 13.69, 40.23], [1.62, 12.24, 37.83], [3.83, 10.54, 37.83], [3.83, 15.39, 35.42], [1.62, 13.69, 35.42], [1.61, 12.24, 33.0], [3.81, 10.53, 33.01], [3.78, 14.98, 31.27], [1.59, 13.53, 30.51], [1.62, 5.47, 51.63], [3.83, 4.08, 52.49], [3.82, 9.2, 49.95], [1.62, 7.48, 49.77], [1.62, 5.94, 47.44], [3.83, 4.25, 47.44], [3.83, 2.8, 45.04], [1.62, 7.4, 45.04], [1.62, 5.94, 42.64], [3.83, 4.25, 42.63], [3.83, 9.09, 40.23], [1.62, 7.4, 40.23], [1.62, 5.94, 37.83], [3.83, 4.25, 37.83], [3.83, 9.09, 35.42], [1.62, 7.4, 35.42], [1.61, 6.05, 32.95], [3.82, 4.31, 33.08], [3.85, 8.82, 30.8], [1.64, 7.21, 30.43]], "largest_force_eV_per_A": 0.143}, "notes_on_the_results": {"warnings": ["The joined cell has rearranged, moving an atom of F in GeF₂ by 1.3 Å, and another search could end elsewhere."]}, "run_times": ["structure search with the learned potential PET-MAD and D3 (180 atoms): 576 s on 16 vCPUs (AMD EPYC).", "r²SCAN+rVV10 potentials and edges of a bulk crystal in our DFT code, 2 runs (2 to 12 atoms): 4 to 6 s each on 16 vCPUs (AMD EPYC).", "HSE06 band edges of a bulk crystal in our DFT code, 2 runs (2 to 12 atoms): 9 to 11 s each on 16 vCPUs (AMD EPYC).", "r²SCAN+rVV10 relaxation of a slab in our DFT code, 3 runs (60 to 180 atoms): 50 to 2,506 s each on 16 vCPUs (Intel Xeon).", "r²SCAN+rVV10 single point of a slab in our DFT code (180 atoms): 199 s on 60 vCPUs (Intel Xeon).", "r²SCAN+rVV10 single point of a slab in our DFT code, 2 runs (60 to 120 atoms): 68 to 130 s each on 16 vCPUs (Intel Xeon)."]}